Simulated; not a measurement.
{"title": "I dissolved in NbAl₃, between its sites and at its vacancies", "series": ["I in intermetallic compounds, at vacancies", "I in intermetallic compounds, between the sites", "Light impurities in NbAl₃, at Al vacancies", "Light impurities in NbAl₃, at Nb vacancies", "Light impurities in NbAl₃, between the sites"], "method": "Plane-wave PAW DFT in VASP 6.6.1, in a neutral periodic cell of the ideal crystal, of fixed size, with no spin–orbit coupling. The supercells have no spin, though PBEsol tested the guest's main structures for a moment. The learned potentials PET-OMat-S 1.0 and PET-MAD-S 1.6 proposed structures and shaped the optimiser's steps, and give none of the values. r²SCAN relaxed them with quicker settings: a coarse 2×2×2 k-mesh, a smearing of 0.2 eV, a cutoff of 400 eV, and softer PAW datasets, some with fewer semicore shells. Those also gave the guest's force constants, by central differences with the host held still. Its final energies are single points at 500 eV, with the recommended or harder datasets, on a 5×5×4 mesh in the coarse mesh's density (Harris's energy), extrapolated from a smearing of 0.1 eV to none. For those each structure was given any symmetry that it had within 0.1 Å, and stretched to those datasets' lattice, which was relaxed at 800 eV. r²SCAN+rVV10, PBEsol and RPBE gave single points at those structures on the coarse mesh, stretched to each one's own lattice (for r²SCAN+rVV10 only to first order, by the pressure), and take r²SCAN's correction for the mesh and its force constants. Each relaxed its own gases and elements.", "search": "Each potential relaxed the guest from starts all over the crystal and within 2.8 Å of each vacancy, and shook the lowest forms. Forms with a neighbour of another element in the vacancy, and the guest at that neighbour's site, were also sought. r²SCAN screened the unlike low ones by single points, and relaxed the likeliest. A lower form can be missed, and the guest meets no other defect or guest. Twenty random cases were searched again, harder and from another seed but with the same potentials. They gave no lower interstitial, and one trap that was 0.04 eV lower. ", "definitions": "A solution energy is that of putting one guest atom in the crystal, in the lowest form found, and is positive where that costs energy. It's static unless it has the zero-point energies, of the guest and the gas alone. At a vacancy the guest may take the empty site or lie beside it, and the removed atom joins its own pure element (face-centred cubic Al; body-centred cubic Nb), so those energies are lower in a crystal that is poor in that element, and the sites are not for one equilibrium. A binding energy is that gained when an interstitial guest meets a vacancy that is already there. A solubility is the guests per host atom in equilibrium with 1 bar of each named gas, for an ideal gas and guests that don't meet. Above about −2 it only says how far the guest's activity must fall for the solution to be dilute, and any compound that the guest forms with the host would cap it. Values at a temperature count the guest's own harmonic vibrations and its equivalent places, but not the host's vibrations, expansion, melting or changes of phase, which can be worth a decade or two. A relaxation volume is the defect's swelling of the crystal at a fixed shape: the rise in the cell's pressure times its volume, over the bulk modulus for an even scaling of the perfect crystal. A free crystal's can differ much where the crystal is anisotropic or its atoms shift under pressure, and a small one even in sign. The strain energy is roughly what the even swelling would release, and hasn't been taken off.", "known_errors": "We found no sound measurement for this sort of guest and host, so these values are unchecked. In tests, a still finer mesh moved solution and binding energies by up to 0.07 eV (6%) in eight cases, harder datasets at 600 eV by up to 0.04 eV (1%) in six, and a self-consistent density moved five solution energies by up to 0.03 eV (1%). Seventeen metals' vacancies were within 3% of a second program's. The fine mesh's own correction can be 0.6 eV (20 to 60%), so the other methods, which borrow it, aren't wholly independent. The cell's size wasn't tested. Relaxation volumes come from the coarse mesh, and were up to 12% off for five interstitials, and probably about 20% for copper's vacancy, though one doubtful test gave 50%.", "doubts": ["Some of these results are doubtful; see the notes after them."], "host": {"name": "NbAl₃", "structure": "TiAl₃ type", "space_group": "I4/mmm (139)", "r²SCAN lattice constants, Å": [3.831, 3.831, 8.57], "r²SCAN bulk modulus, under a uniform stretch with no relaxation, GPa": 137, "supercell": "108 sites, about 12 Å or more from their images", "formation energy, eV per atom": {"r²SCAN": -0.48, "r²SCAN+rVV10": -0.48, "PBEsol": -0.42, "RPBE": -0.42}, "r²SCAN mean Bader charges, e": {"Nb": -0.7, "Al": 0.23}}, "forms": {"as an interstitial": {"solution energy, eV": {"from I₂ gas": {"static": {"r²SCAN": 8.66, "r²SCAN+rVV10": 8.42, "PBEsol": 7.74, "RPBE": 8.32}, "with zero-point energies": {"r²SCAN": 8.68, "r²SCAN+rVV10": 8.44, "PBEsol": 7.75, "RPBE": 8.33}}, "from HI, leaving H₂": {"static": {"r²SCAN": 8.74, "r²SCAN+rVV10": 8.49, "PBEsol": 7.82, "RPBE": 8.36}, "with zero-point energies": {"r²SCAN": 8.76, "r²SCAN+rVV10": 8.51, "PBEsol": 7.84, "RPBE": 8.37}}}, "agreement": "r²SCAN, r²SCAN+rVV10, PBEsol and RPBE put the static solution energy from I₂ gas from 7.74 to 8.66 eV, a spread of 11% of r²SCAN's value.", "log₁₀ of the solubility in this form": {"under I₂": {"100 °C": {"r²SCAN": -122.2, "r²SCAN+rVV10": -119.0, "PBEsol": -109.7, "RPBE": -117.5}, "400 °C": {"r²SCAN": -69.9, "r²SCAN+rVV10": -68.1, "PBEsol": -62.9, "RPBE": -67.3}, "800 °C": {"r²SCAN": -45.5, "r²SCAN+rVV10": -44.4, "PBEsol": -41.2, "RPBE": -43.9}}, "under HI and H₂": {"100 °C": {"r²SCAN": -123.9, "r²SCAN+rVV10": -120.5, "PBEsol": -111.5, "RPBE": -118.7}, "400 °C": {"r²SCAN": -71.0, "r²SCAN+rVV10": -69.1, "PBEsol": -64.1, "RPBE": -68.1}, "800 °C": {"r²SCAN": -46.4, "r²SCAN+rVV10": -45.2, "PBEsol": -42.1, "RPBE": -44.6}}}, "r²SCAN's lowest form": {"form": "The guest is on a site of Al, 0.01 Å from its centre. Site with no atom of its own within 0.7 Å: Al (3.8 Å from the guest). An atom of Al (4.0 Å from the guest) lies off the sites, or shares one. An atom of Al (4.0 Å from the guest) lies off the sites, or shares one.", "guest's nearest atoms' distances, Å": {"Nb": [2.8, 2.8, 2.82, 2.82], "Al": [2.93, 2.93, 2.98, 2.98, 2.98, 2.98, 2.98, 2.98]}, "guest's Bader charge, e": -1.08, "guest's Bader volume, Å³": 24.6, "quanta of the guest's vibrations, meV": [15, 16, 20], "relaxation volume, Å³": 33.2, "strain energy of the fixed cell, eV": 0.28, "atoms around the guest (x y z from it, Å)": "Nb -2.00 1.96 0.00; Nb -2.00 -1.96 0.00; Nb 2.11 1.87 0.00; Nb 2.11 -1.87 0.00; Al 1.78 0.00 2.33; Al 1.78 0.00 -2.33; Al -0.02 1.99 2.21; Al -0.02 -1.99 2.21; Al -0.02 -1.99 -2.21; Al -0.02 1.99 -2.21; Al -2.00 0.00 2.22; Al -2.00 0.00 -2.22"}}, "at the Al vacancy": {"site": "Al has 2 kinds of site, and its lowest vacancy found is on the Wyckoff site 2b alone, and on the site 4d with the guest, so the binding energy includes that move.", "lone vacancy's formation energy, eV": {"r²SCAN": 2.44, "r²SCAN+rVV10": 2.51, "PBEsol": 2.31, "RPBE": 2.07}, "solution energy, with the making of the vacancy, eV": {"from I₂ gas": {"static": {"r²SCAN": 4.6, "r²SCAN+rVV10": 4.33, "PBEsol": 3.71, "RPBE": 4.49}, "with zero-point energies": {"r²SCAN": 4.62, "r²SCAN+rVV10": 4.35, "PBEsol": 3.73, "RPBE": 4.51}}, "from HI, leaving H₂": {"static": {"r²SCAN": 4.68, "r²SCAN+rVV10": 4.4, "PBEsol": 3.79, "RPBE": 4.53}, "with zero-point energies": {"r²SCAN": 4.7, "r²SCAN+rVV10": 4.42, "PBEsol": 3.81, "RPBE": 4.55}}}, "binding energy, eV": {"static": {"r²SCAN": 6.51, "r²SCAN+rVV10": 6.6, "PBEsol": 6.34, "RPBE": 5.9}, "with zero-point energies": {"r²SCAN": 6.51, "r²SCAN+rVV10": 6.6, "PBEsol": 6.33, "RPBE": 5.9}}, "agreement": "r²SCAN, r²SCAN+rVV10, PBEsol and RPBE put the static binding energy from 5.90 to 6.60 eV, a spread of 11% of r²SCAN's value.", "log₁₀ of the vacancies per host atom that would trap half of the guests": {"100 °C": {"r²SCAN": -88.1, "r²SCAN+rVV10": -89.3, "PBEsol": -85.8, "RPBE": -79.8}, "400 °C": {"r²SCAN": -48.9, "r²SCAN+rVV10": -49.6, "PBEsol": -47.6, "RPBE": -44.3}, "800 °C": {"r²SCAN": -30.8, "r²SCAN+rVV10": -31.2, "PBEsol": -30.0, "RPBE": -27.9}}, "in r²SCAN": {"form": "The guest is on a site of Al, 0.0 Å from its centre.", "guest's nearest atoms' distances, Å": {"Nb": [2.86, 2.86, 2.86, 2.86], "Al": [2.87, 2.87, 2.87, 2.87, 3.08, 3.08, 3.08, 3.08]}, "guest's Bader charge, e": -1.06, "guest's Bader volume, Å³": 25.3, "quanta of the guest's vibrations, meV": [18, 18, 18], "relaxation volume, Å³": 11.2, "strain energy of the fixed cell, eV": 0.03, "atoms around the guest (x y z from it, Å)": "Nb 0.00 1.90 2.14; Nb 0.00 -1.90 2.14; Nb 1.90 0.00 -2.14; Nb -1.90 0.00 -2.14; Al -2.03 -2.03 0.00; Al -2.03 2.03 0.00; Al 2.03 -2.03 0.00; Al 2.03 2.03 0.00; Al -1.98 0.00 2.36; Al 1.98 0.00 2.36; Al 0.00 -1.98 -2.36; Al 0.00 1.98 -2.36"}}, "at the Nb vacancy": {"lone vacancy's formation energy, eV": {"r²SCAN": 2.8, "r²SCAN+rVV10": 2.84, "PBEsol": 2.49, "RPBE": 2.37}, "solution energy, with the making of the vacancy, eV": {"from I₂ gas": {"static": {"r²SCAN": 6.51, "r²SCAN+rVV10": 6.27, "PBEsol": 5.38, "RPBE": 5.96}, "with zero-point energies": {"r²SCAN": 6.53, "r²SCAN+rVV10": 6.29, "PBEsol": 5.4, "RPBE": 5.98}}, "from HI, leaving H₂": {"static": {"r²SCAN": 6.58, "r²SCAN+rVV10": 6.33, "PBEsol": 5.47, "RPBE": 6.0}, "with zero-point energies": {"r²SCAN": 6.6, "r²SCAN+rVV10": 6.35, "PBEsol": 5.49, "RPBE": 6.02}}}, "binding energy, eV": {"static": {"r²SCAN": 4.96, "r²SCAN+rVV10": 5.0, "PBEsol": 4.85, "RPBE": 4.72}, "with zero-point energies": {"r²SCAN": 4.95, "r²SCAN+rVV10": 5.0, "PBEsol": 4.85, "RPBE": 4.72}}, "agreement": "r²SCAN, r²SCAN+rVV10, PBEsol and RPBE put the static binding energy from 4.72 to 5.00 eV, a spread of 6% of r²SCAN's value.", "log₁₀ of the vacancies per host atom that would trap half of the guests": {"100 °C": {"r²SCAN": -67.1, "r²SCAN+rVV10": -67.7, "PBEsol": -65.6, "RPBE": -63.9}, "400 °C": {"r²SCAN": -37.3, "r²SCAN+rVV10": -37.6, "PBEsol": -36.5, "RPBE": -35.5}, "800 °C": {"r²SCAN": -23.5, "r²SCAN+rVV10": -23.7, "PBEsol": -22.9, "RPBE": -22.3}}, "in r²SCAN": {"form": "The guest lies 0.77 Å from the nearest site, which is one of Nb. Site with no atom of its own within 0.7 Å: Nb (0.8 Å from the guest).", "guest's nearest atoms' distances, Å": {"Al": [2.63, 2.63, 2.63, 2.63, 2.89, 2.89, 2.89, 2.89]}, "guest's Bader charge, e": -1.59, "guest's Bader volume, Å³": 28.6, "quanta of the guest's vibrations, meV": [18, 18, 20], "relaxation volume, Å³": 20.2, "strain energy of the fixed cell, eV": 0.1, "atoms around the guest (x y z from it, Å)": "Al -2.16 0.00 1.50; Al 2.16 0.00 1.50; Al 0.00 -2.16 1.50; Al 0.00 2.16 1.50; Al -1.95 -1.95 -0.84; Al -1.95 1.95 -0.84; Al 1.95 -1.95 -0.84; Al 1.95 1.95 -0.84"}}}, "notes_on_the_results": {"doubts": ["In the lowest interstitial at least one of the host's atoms has left its own site, which may take a high barrier. The values assume that such an atom stays near, though it may go off altogether and leave the guest with a vacancy.", "The fixed cell holds 0.28 eV of strain with the lowest interstitial, and in a larger one its energy would probably be lower by half of that or more."]}, "run_times": ["a perfect crystal, relaxed in r²SCAN in VASP, 4 runs (1 to 4 atoms): 50 to 892 s each on 32 vCPUs (AMD EPYC).", "a perfect crystal, relaxed in PBEsol in VASP, 3 runs (1 to 4 atoms): 27 to 309 s each on 32 vCPUs (AMD EPYC).", "a perfect crystal, relaxed in RPBE in VASP, 3 runs (1 to 4 atoms): 27 to 471 s each on 32 vCPUs (AMD EPYC, Intel Xeon).", "a perfect crystal, relaxed in r²SCAN+rVV10 in VASP, 3 runs (1 to 4 atoms): 52 to 593 s each on 32 vCPUs (AMD EPYC).", "a reference gas, relaxed in r²SCAN in VASP, with its vibrations, 3 runs (2 atoms): 191 to 381 s each on 16 vCPUs (AMD EPYC, Intel Xeon).", "a reference gas, relaxed in PBEsol in VASP, with its vibrations, 3 runs (2 atoms): 65 to 195 s each on 16 vCPUs (AMD EPYC).", "a reference gas, relaxed in RPBE in VASP, with its vibrations, 3 runs (2 atoms): 65 to 102 s each on 16 vCPUs (AMD EPYC).", "a reference gas, relaxed in r²SCAN+rVV10 in VASP, with its vibrations, 3 runs (2 atoms): 435 to 550 s each on 16 vCPUs (AMD EPYC, Intel Xeon).", "single points in r²SCAN and r²SCAN+rVV10 in VASP, with Bader charges by critic2, and r²SCAN's levels on the fine mesh, 11 runs (107 to 109 atoms): 1,783 to 7,509 s each on 32 vCPUs (AMD EPYC, Intel Xeon).", "a PBEsol single point in VASP, on the coarse mesh, 11 runs (107 to 109 atoms): 289 to 763 s each on 16 vCPUs (AMD EPYC, Intel Xeon).", "a RPBE single point in VASP, on the coarse mesh, 11 runs (107 to 109 atoms): 448 to 1,176 s each on 16 vCPUs (AMD EPYC, Intel Xeon).", "a search for forms and paths with the learned potential PET-OMat-S 1.0, which only proposes structures (109 atoms): 518 s on 8 vCPUs (AMD EPYC).", "a search for forms and paths with the learned potential PET-MAD-S 1.6, which only proposes structures (109 atoms): 751 s on 8 vCPUs (AMD EPYC).", "the choice of the next runs, with any further paths from the learned potential PET-OMat-S 1.0, 13 runs: 2 to 349 s each on 4 vCPUs (AMD EPYC, Intel Xeon).", "a r²SCAN single point in VASP, to screen a proposed structure, 49 runs (107 to 109 atoms): 399 to 1,978 s each on 16 vCPUs (AMD EPYC, Intel Xeon).", "a r²SCAN relaxation in VASP, with the guest's force constants, 8 runs (108 to 109 atoms): 1,248 to 2,609 s each on 32 vCPUs (AMD EPYC, Intel Xeon).", "a r²SCAN search for a saddle in VASP, with the guest's force constants and a descent to its ends, 8 runs (109 atoms): 2,251 to 8,212 s each on 32 vCPUs (AMD EPYC, Intel Xeon).", "a r²SCAN search for a saddle in VASP, from an elastic band, with the guest's force constants and a descent to its ends, 3 runs (109 atoms): 10,319 to 20,043 s each on 32 vCPUs (AMD EPYC, Intel Xeon).", "PBEsol single points in VASP, with and without spin, 4 runs (108 to 109 atoms): 865 to 1,478 s each on 16 vCPUs (AMD EPYC, Intel Xeon).", "a search for single sites' forms with the learned potential PET-MAD-S 1.6, which only proposes structures, 2 runs (107 atoms): 282 to 383 s each on 4 vCPUs (Intel Xeon).", "a search for single sites' forms with the learned potential PET-OMat-S 1.0, which only proposes structures, 2 runs (107 atoms): 157 to 212 s each on 4 vCPUs (Intel Xeon).", "a r²SCAN relaxation in VASP, 2 runs (107 atoms): 784 to 1,530 s each on 32 vCPUs (AMD EPYC, Intel Xeon).", "a search for the guest's forms at a vacancy with the learned potential PET-OMat-S 1.0, which only proposes structures, 4 runs (108 atoms): 135 to 156 s each on 8 vCPUs (AMD EPYC).", "a search for the guest's forms at a vacancy with the learned potential PET-MAD-S 1.6, which only proposes structures, 2 runs (108 atoms): 209 to 265 s each on 8 vCPUs (AMD EPYC)."]}